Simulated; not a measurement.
{"formula": "CrV3S6", "space_group": "P6_322", "property": "orbital make-up of the electronic states", "method": {"name": "r²SCAN, with Löwdin's projections of the states", "program": "our DFT code", "known_error": "In our tests on 61 crystals, our DFT code and VASP agreed within 0.05 eV on a centre and 1 point on a share nine times in ten, but another choice of orbitals often changes a share by 10 to 60% of itself, and typically moves a centre by 0.1 eV, or by 0.3 for an early metal's d and 0.7 for a metal's p."}, "notes": ["Our DFT code projects the states on free atoms' orbitals, made orthogonal by Löwdin's method, and our own script averages over energy, so counts and shares are approximate.", "A shell's centre is the mean energy of the middle 80% of its filled states, over all its element's atoms, and its marks are the means around their 10% and 90% points. Its count includes its share of the bonds, so a formally empty shell has one too.", "Energies are from the Fermi level, and states are counted down to −17 eV. A shell may have gaps between its marks, so its centre is a mean and needn't be a level. Weight in a distant band can pull a mark far out, and the centre too.", "Densities of states are of both spins, and are converged to about 5%, except beside narrow peaks and in dips. Those at the Fermi level are averaged over about 0.1 eV, so beside a steep edge they take in its tail.", "The rest of the states lies in shells that aren't named, such as most elements' outer s, or in no orbital, as between the atoms. Most metals' empty p shells aren't projected on, so their neighbours' counts and shares take in part of that weight.", "The remaining notes are on the crystal's structure and ground state.", "r²SCAN can give a metal moments that are too large, or that the real one lacks, and can choose the wrong order."], "caution": "The crystal's structure or ground state is in some doubt; see the notes after the results.", "structure": {"cell": {"a": 5.613, "c": 11.938}, "sites": [["Cr", "2c", "1/3", "2/3", 0.25], ["V", "2a", 0, 0, 0], ["V", "4f", "1/3", "2/3", 0.5024], ["S", "12i", 0.004, 0.3372, 0.1228]], "relaxed_in": "r²SCAN", "starting_structure": "a guess, made by putting other elements into another crystal's structure, and relaxing or resizing it with learned potentials"}, "values": {"filled_shells": {"Cr 3d": {"electrons_per_atom": 4.8, "centre_eV": -3.1, "lower_mark_eV": -6.5, "upper_mark_eV": -1.2}, "V 3d": {"electrons_per_atom": 3.9, "centre_eV": -2.55, "lower_mark_eV": -6.8, "upper_mark_eV": -0.5}, "S 3p": {"electrons_per_atom": 4.5, "centre_eV": -4.18, "lower_mark_eV": -6.3, "upper_mark_eV": -2.1}}, "states_at_the_fermi_level_per_eV_per_atom": 0.077, "mean_states_per_eV_per_atom_in_ranges_from_the_fermi_level": {"−1.5 to 0 eV": 0.43, "−0.3 to 0 eV": 0.25, "0 to 0.3 eV": 0.1, "0 to 1.5 eV": 0.58}, "shares_at_the_fermi_level_percent": {"V 3d": 68, "S 3p": 16, "Cr 3d": 11, "the rest": 4}, "states_at_the_fermi_level_per_eV_per_atom_of_its_element": {"Cr 3d": 0.088, "V 3d": 0.18, "S 3p": 0.02}}, "ground_state": {"method": "r²SCAN", "program": "our DFT code", "energy_above_hull_meV_per_atom": 58, "magnetic_order": "ferrimagnetic"}, "notes_on_the_results": {"notes": ["Within 1.5 eV of the Fermi level the density of states, per eV and atom and averaged over about 0.1 eV, is highest (1.23) at +1.35 eV. Within 1.5 eV of the Fermi level it is lowest (0.067) at +0.10 eV.", "The remaining notes are on the crystal's structure and ground state.", "The ground state's bands, in r²SCAN, touch or overlap only slightly, and that functional can close a real gap."]}, "run_times": {"this_property": ["Our DFT code, r²SCAN single point with density of states (20 atoms, 147 k-points, 1,176-point k-mesh for the density of states, spin-polarised): 2.2 min on 16 vCPUs (Intel Xeon)."]}}